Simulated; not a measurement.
{"formula": "Ra2ZnIrO6", "space_group": "Fm-3m", "property": "altermagnetism and spin splitting", "method": {"name": "r²SCAN", "program": "dft", "known_error": "Its classing of a given order agreed with a second analysis for all 137 antiferromagnets in our tests, so it is as sure as the calculated order and structure."}, "notes": ["These values belong to the calculated collinear order, which may well not be the real one, and another order would have others.", "The values leave out spin–orbit coupling.", "The remaining notes are on the crystal's structure and ground state.", "Nearly all the compounds of Ra from which the hull is built are copies of like elements' compounds, so a missing competing phase is likelier than usual.", "With spin–orbit coupling a gap in r²SCAN is usually too narrow, so it needn't be nearer the real one than the gap without.", "The magnetic orders were compared without spin–orbit coupling, which is strong on Ir, and can change which is lowest.", "r²SCAN can choose the wrong magnetic order, or give one to a crystal that really has none."], "caution": "The crystal's structure or ground state is in some doubt; see the notes after the results.", "structure": {"cell": {"a": 8.215}, "sites": [["Ra", "8c", 0.25, 0.25, 0.25], ["Zn", "4a", 0, 0, 0], ["Ir", "4b", 0.5, 0.5, 0.5], ["O", "24e", 0.2621, 0, 0]], "relaxed_in": "r²SCAN", "starting_structure": "a guess, made by putting other elements into another crystal's structure, with its cell estimated from like compounds, by learned potentials and a fit to DFT's volumes"}, "values": {"is_altermagnet": false, "largest_spin_moment_within_a_sphere_μB": 1.1}, "ground_state": {"method": "r²SCAN", "program": "dft", "energy_above_hull_meV_per_atom": 3, "magnetic_order": "antiferromagnetic"}, "notes_on_the_results": {"notes": ["In the calculated order, spins are opposed in 2/3 of the Ir–Ir pairs at 5.81 Å and in none at 8.21 Å. The real crystal's pattern can be another.", "It isn't an altermagnet, since a translation takes one spin's atoms to the other's, which makes the two spins' bands the same at every k-point. None of the orders that were searched is one.", "The remaining notes are on the crystal's structure and ground state.", "Without a U, the gap in r²SCAN of a compound with moments on an open d shell can be several times too narrow."]}}